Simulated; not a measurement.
{"formula": "K2AgP4O12", "space_group": "Cc", "property": "orbital make-up of the electronic states", "method": {"name": "r²SCAN, with Löwdin's projections of the states", "program": "our DFT code", "known_error": "In our tests on 61 crystals, our DFT code and VASP agreed within 0.05 eV on a centre and 1 point on a share nine times in ten, but another choice of orbitals often changes a share by 10 to 60% of itself, and typically moves a centre by 0.1 eV, or by 0.3 for an early metal's d and 0.7 for a metal's p."}, "notes": ["Our DFT code projects the states on free atoms' orbitals, made orthogonal by Löwdin's method, and our own script averages over energy, so counts and shares are approximate.", "A shell's centre is the mean energy of the middle 80% of its filled states, over all its element's atoms, and its marks are the means around their 10% and 90% points. Its count includes its share of the bonds, so a formally empty shell has one too.", "Energies are from the valence-band top, and states are counted down to −12 eV, or −17 for K 3p. A shell may have gaps between its marks, so its centre is a mean and needn't be a level. Weight in a distant band can pull a mark far out, and the centre too.", "The shares of the highest filled and the lowest empty state are means over any states that are degenerate with them. Those within 0.3 eV can differ, since a flatter band nearby can outweigh that state.", "The rest of the states lies in shells that aren't named, such as most elements' outer s, or in no orbital, as between the atoms. Most metals' empty p shells aren't projected on, so their neighbours' counts and shares take in part of that weight.", "The remaining notes are on the crystal's structure and ground state.", "r²SCAN can choose the wrong magnetic order, or give one to a crystal that really has none."], "caution": "Some of these results are doubtful; see the notes after them.", "structure": {"cell": {"a": 11.088, "b": 12.568, "c": 8.018, "beta": 100.51}, "sites": [["K", "4a", 0, 0.1248, 0], ["K", "4a", 0.1994, 0.3599, 0.812], ["Ag", "4a", 0.3671, 0.1602, 0.1502], ["P", "4a", 0.0372, 0.1587, 0.4734], ["P", "4a", 0.1855, 0.3181, 0.3265], ["P", "4a", 0.247, 0.0718, 0.7285], ["P", "4a", 0.4825, 0.0788, 0.6017], ["O", "4a", 0.0022, 0.3454, 0.9678], ["O", "4a", 0.0126, 0.2338, 0.6087], ["O", "4a", 0.0888, 0.2226, 0.3267], ["O", "4a", 0.0959, 0.4159, 0.2598], ["O", "4a", 0.1523, 0.0869, 0.5534], ["O", "4a", 0.2112, 0.1379, 0.8644], ["O", "4a", 0.2571, 0.0464, 0.2535], ["O", "4a", 0.2557, 0.2945, 0.1865], ["O", "4a", 0.2532, 0.3436, 0.4977], ["O", "4a", 0.371, 0.1207, 0.6851], ["O", "4a", 0.4407, 0.4129, 0.8845], ["O", "4a", 0.4692, 0.0372, 0.0589]], "relaxed_in": "r²SCAN", "starting_structure": "a guess, made by putting other elements into another crystal's structure, and relaxing or resizing it with learned potentials"}, "values": {"filled_shells": {"K 3p": {"electrons_per_atom": 6.0, "centre_eV": -11.26, "lower_mark_eV": -11.5, "upper_mark_eV": -11.0}, "Ag 4d": {"electrons_per_atom": 9.4, "centre_eV": -2.5, "lower_mark_eV": -5.0, "upper_mark_eV": -0.7}, "P 3p": {"electrons_per_atom": 1.1, "centre_eV": -6.22, "lower_mark_eV": -10.7, "upper_mark_eV": -2.3}, "O 2p": {"electrons_per_atom": 5.0, "centre_eV": -3.45, "lower_mark_eV": -7.8, "upper_mark_eV": -1.2}}, "shares_within_0.3_eV_of_the_valence_band_top_percent": {"O 2p": 57, "Ag 4d": 36, "P 3p": 1, "the rest": 5}, "shares_within_0.3_eV_of_the_conduction_band_bottom_percent": {"Ag 4d": 53, "O 2p": 39, "P 3p": 2, "the rest": 6}, "shares_of_the_highest_filled_state_percent": {"O 2p": 60, "Ag 4d": 34, "P 3p": 1, "the rest": 5}, "shares_of_the_lowest_empty_state_percent": {"Ag 4d": 54, "O 2p": 38, "P 3p": 2, "the rest": 6}, "other_spins_edge_below_the_valence_band_top_eV": 0.29, "other_spins_edge_above_the_conduction_band_bottom_eV": 3.94, "top_and_bottom_have_opposite_spins": true}, "ground_state": {"method": "r²SCAN", "program": "our DFT code", "energy_above_hull_meV_per_atom": 0, "magnetic_order": "ferromagnetic", "kind_of_order_is_decided_in_this_method": false}, "notes_on_the_results": {"notes": ["What a shell has below the lowest energy that is counted, as in the 2s bands of N, O and F, is left out, so its count can be short. That limit may run through a band here, so the marks and centres of P 3p may depend on it.", "The highest energy at which K 3p holds most of the states is −10.94 eV, with no empty range between that and the next filled states.", "The remaining notes are on the crystal's structure and ground state.", "The magnetic order is undecided, since the lowest states are too close to rank with confidence.", "Without a U, the gap in r²SCAN of a compound with moments on an open d shell can be several times too narrow."]}, "run_times": {"this_property": ["Our DFT code, r²SCAN single point with density of states (38 atoms, 36 k-points, 7×7×7 k-mesh for the density of states, spin-polarised): 6.4 min on 16 vCPUs (Intel Xeon)."]}}